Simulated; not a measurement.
{"material": "P4/nmm BaZrN₂(001) on Pbca PdSe₂(001)", "family": "junctions of semiconductors and insulators", "design": {"substrate": "PdSe2", "film": "BaZrN2", "fit": 1}, "method": "One abrupt interface between two stoichiometric slabs in vacuum, at 0 K, with the film strained to the substrate. Indices are on the axes of each space group's standard setting. Each crystal was relaxed beforehand in r²SCAN+rVV10 in VASP. The learned potential PET-MAD ranked its faces and endings, and with D3 chose the arrangement, and but for magnetic metals and some other magnets set the film's thinning and inner displacements and each slab's far face, which DFT holds as they are. r²SCAN+rVV10 in our DFT code (PAW, 480 eV, dipole correction) relaxed up to 6 Å on each side of the interface, and the same atoms of each slab alone, for up to three pairs of endings. The values are those of the pair with the highest work of separation less the cost of its two cuts, which is the potential's less what the bare slabs gain in DFT. Band edges are those of the unstrained bulk crystals in HSE06, plus any spin–orbit shift, lined up by the atoms' potentials in each slab's middle, and followed to the interface along any field there. The spin–orbit shifts of PdSe₂ are HSE06's own, on that build. They're how far the whole zone's edges move, against the mean potential, when the coupling is turned on. The spin–orbit shifts of BaZrN₂ are from r²SCAN in VASP.", "check_against_measurements": {"summary": "The valence offsets were compared with published measurements on 103 pairs, whatever face was measured, and the conduction offsets on 40, many of them derived from measured gaps. They were 0.91 and 0.93 eV off (root mean square). Half of the valence offsets were within 0.38 eV, but 19 missed by over 1 eV, and the worst by 3.9 eV. Sorted afterwards, those with a face that is said to be made neutral by a partly filled plane, or with a warning of a field, did no better than predicting no change, and those with a gap of over 6 eV were about 1.2 eV off. The work and the dipole are unchecked. About a fifth of the library was added after this comparison: most of its magnets, ordered alloys and semimetals, every crystal of over 24 atoms, and those with Pr, Nd or a noble gas.", "properties": {"valence offset": {"bar": "missed, with a mean error in a change of 0.92 eV, against a bar of 0.35 and 1.76 for predicting no change", "least_change_taken_as_resolved": "0.95 eV"}, "conduction offset": {"bar": "missed, with a mean error in a change of 0.70 eV, against a bar of 0.35 and 1.42 for predicting no change", "least_change_taken_as_resolved": "0.95 eV"}}}, "warnings": ["Nothing tests how far the two crystals would react in time, or whether this interface could be grown. Other faces, endings or oxygen contents can give very different values."], "caution": "Some of these results are doubtful; see the notes after them.", "substrate": {"formula": "PdSe2", "space_group": "Pbca", "lattice_lengths_A": [5.777, 5.901, 7.745], "face": "(001)", "cells_in_the_ending": 1, "outer_planes_before_relaxing": "Se₂, Pd₂ at 0.7 Å, Se₂ at 1.4 Å", "on_the_relaxed_bare_face": "each element's outermost atom lies at a depth of 0.0 Å for Se and 0.8 Å for Pd", "hse06_gap_eV": 0.6, "r2scan_rvv10_gap_without_spin_orbit_coupling_eV": 0.07, "spin_orbit_coupling_included": true, "bare_ionisation_energy_eV": 5.09, "bare_electron_affinity_eV": 4.49}, "film": {"formula": "BaZrN2", "space_group": "P4/nmm", "lattice_lengths_A": [4.163, 4.163, 8.362], "face": "(001)", "cells_in_the_ending": 1, "outer_planes_before_relaxing": "BaN, Zr at 2.2 Å, N₂ at 2.9 Å", "on_the_relaxed_bare_face": "each element's outermost atom lies at a depth of 0.0 Å for Ba, 0.3 Å for N and 2.3 Å for Zr", "note": "The lattice lengths are the unstrained crystal's, and the bare levels the strained film's.", "hse06_gap_eV": 1.98, "r2scan_rvv10_gap_without_spin_orbit_coupling_eV": 1.43, "spin_orbit_coupling_included": true, "bare_ionisation_energy_eV": 2.61, "bare_electron_affinity_eV": 0.62}, "fit": "2 cells of BaZrN₂(001) on 1 of PdSe₂(001), with [1-10] along [100], in 34.1 Å² and 84 atoms; the film is strained by +0.2% and −1.9% in the plane and +1.1% along its normal", "values": {"valence_offset_eV": 0.13, "conduction_offset_eV": 1.51, "work_of_separation_J_per_m2": 0.65, "shortest_distance_across_A": 3.31, "interface_dipole_eV": -2.35, "alignment": "between types I and II, as the two valence edges are nearly level"}, "standard_errors": {"valence_offset_eV": 0.2, "conduction_offset_eV": 0.2, "interface_dipole_eV": 0.2}, "definitions": {"valence_offset_eV": "The film's valence edge less the substrate's.", "conduction_offset_eV": "The film's conduction edge less the substrate's.", "work_of_separation_J_per_m2": "The energy to part the interface into two relaxed slabs, with the film still strained.", "shortest_distance_across_A": "The shortest distance between an atom of the substrate and one of the film.", "interface_dipole_eV": "How far joining raises the film's levels against the substrate's, from where a common vacuum level puts them.", "standard_errors": "Rough allowances for tied endings, a field in a slab, charge in r²SCAN's bands or a semimetal's gap on the k-mesh. They aren't statistical, and leave out the method's own error."}, "search": ["the learned potential PET-MAD, with D3's dispersion, relaxed 32 placings, and has a work of separation of 1.04 J/m² for this one", "PdSe₂ ends, before relaxing and in one cell of its face, in Se₂, Pd₂ at 0.7 Å, Se₂ at 1.4 Å", "BaZrN₂ ends, before relaxing and in one cell of its face, in BaN, Zr at 2.2 Å, N₂ at 2.9 Å"], "other_endings": [], "bonding": "shortest distance across 3.31 Å (N–Se, the film's atom first); contacts within 1.17 times their covalent radii and 0.7 Å of both atoms' shortest: Ba–Se 11.7 per nm² at 3.32–3.68 Å, Ba–Pd 5.9 per nm² at 3.89–3.96 Å", "structure": {"cell_A": [[5.777, 0.0, 0.0], [0.0, 5.901, 0.0], [0.0, 0.0, 60.48]], "symbols": "Se Se Pd Pd Se Se Se Se Pd Pd Se Se Se Se Pd Pd Se Se Se Se Pd Pd Se Se Se Se Pd Pd Se Se Se Se Pd Pd Se Se Ba N Zr N N Zr N Ba Ba N Zr N N Zr N Ba Ba N Zr N N Zr N Ba Ba N Zr N N Zr N Ba Ba N Zr N N Zr N Ba Ba N Zr N N Zr N Ba", "substrate_atoms": 36, "positions_from_the_learned_potential_A": [[5.14, 5.23, 6.92], [3.53, 2.28, 6.92], [2.92, 0.04, 7.7], [5.75, 2.99, 7.71], [0.64, 0.72, 8.36], [2.25, 3.67, 8.36], [3.53, 0.69, 10.73], [5.13, 3.64, 10.73], [0.0, 0.0, 11.43], [2.89, 2.95, 11.43], [2.24, 5.2, 12.16], [0.65, 2.25, 12.16], [5.13, 5.2, 14.58], [3.53, 2.25, 14.58], [2.89, 0.0, 15.31], [0.0, 2.95, 15.31], [0.65, 0.7, 16.03], [2.24, 3.65, 16.03], [3.53, 0.7, 18.46], [5.13, 3.65, 18.46], [0.0, 0.0, 19.18], [2.89, 2.95, 19.18], [2.24, 5.2, 19.9], [0.65, 2.25, 19.9], [5.13, 5.2, 22.33], [3.53, 2.25, 22.33], [2.89, 0.0, 23.05], [0.0, 2.95, 23.05], [0.65, 0.7, 23.76], [2.24, 3.65, 23.76], [3.54, 0.75, 26.19], [5.09, 3.72, 26.2], [0.01, 0.05, 26.91], [2.88, 3.0, 26.91], [2.25, 5.25, 27.64], [0.64, 2.29, 27.57], [4.6, 1.13, 53.56], [1.7, 1.12, 53.19], [1.7, 1.13, 51.21], [3.15, 2.6, 50.46], [3.15, 5.55, 50.46], [4.59, 1.13, 49.72], [4.59, 1.13, 47.73], [1.7, 1.13, 47.52], [4.59, 1.13, 44.97], [1.7, 1.13, 44.77], [1.7, 1.13, 42.77], [3.15, 2.6, 42.02], [3.15, 5.56, 42.02], [4.59, 1.13, 41.27], [4.59, 1.13, 39.27], [1.7, 1.13, 39.07], [4.59, 1.13, 36.52], [1.7, 1.13, 36.31], [1.71, 1.13, 34.31], [3.15, 2.6, 33.6], [3.15, 5.56, 33.62], [4.6, 1.13, 32.83], [4.59, 1.07, 30.89], [1.75, 1.19, 30.43], [1.71, 4.09, 53.56], [4.59, 4.07, 53.19], [4.59, 4.08, 51.21], [0.26, 5.55, 50.46], [0.26, 2.6, 50.46], [1.7, 4.08, 49.72], [1.7, 4.08, 47.73], [4.59, 4.08, 47.52], [1.7, 4.08, 44.97], [4.59, 4.08, 44.77], [4.59, 4.08, 42.77], [0.26, 5.55, 42.02], [0.26, 2.61, 42.02], [1.7, 4.08, 41.27], [1.7, 4.08, 39.27], [4.59, 4.08, 39.07], [1.7, 4.08, 36.52], [4.59, 4.08, 36.31], [4.59, 4.08, 34.3], [0.26, 5.56, 33.63], [0.26, 2.61, 33.61], [1.7, 4.09, 32.83], [1.67, 4.09, 30.89], [4.65, 4.17, 30.18]], "relaxed_positions_A": [[5.14, 5.23, 6.92], [3.53, 2.28, 6.92], [2.92, 0.04, 7.7], [5.75, 2.99, 7.71], [0.64, 0.72, 8.36], [2.25, 3.67, 8.36], [3.53, 0.69, 10.73], [5.13, 3.64, 10.73], [0.0, 0.0, 11.43], [2.89, 2.95, 11.43], [2.24, 5.2, 12.16], [0.65, 2.25, 12.16], [5.13, 5.2, 14.58], [3.53, 2.25, 14.58], [2.89, 0.0, 15.31], [0.0, 2.95, 15.31], [0.65, 0.7, 16.03], [2.24, 3.65, 16.03], [3.53, 0.7, 18.46], [5.13, 3.65, 18.46], [0.0, 0.0, 19.18], [2.89, 2.95, 19.18], [2.24, 5.2, 19.9], [0.65, 2.25, 19.9], [5.13, 5.2, 22.33], [3.53, 2.25, 22.33], [2.89, 0.0, 23.05], [0.0, 2.95, 23.05], [0.64, 0.7, 23.77], [2.24, 3.65, 23.77], [3.5, 0.72, 26.17], [5.09, 3.69, 26.17], [-0.02, 0.02, 26.89], [2.85, 2.98, 26.88], [2.23, 5.21, 27.71], [0.61, 2.27, 27.56], [4.62, 1.15, 53.51], [1.72, 1.13, 53.14], [1.72, 1.14, 51.16], [3.16, 2.61, 50.41], [3.16, 5.57, 50.41], [4.61, 1.14, 49.67], [4.61, 1.14, 47.68], [1.72, 1.15, 47.47], [4.61, 1.15, 44.92], [1.72, 1.14, 44.72], [1.72, 1.14, 42.72], [3.16, 2.62, 41.97], [3.16, 5.57, 41.97], [4.61, 1.14, 41.22], [4.61, 1.14, 39.22], [1.72, 1.15, 39.02], [4.61, 1.15, 36.47], [1.72, 1.14, 36.26], [1.72, 1.15, 34.27], [3.16, 2.62, 33.52], [3.16, 5.57, 33.54], [4.61, 1.14, 32.77], [4.6, 1.08, 30.81], [1.77, 1.2, 30.48], [1.73, 4.1, 53.51], [4.61, 4.08, 53.14], [4.61, 4.09, 51.16], [0.28, 5.56, 50.41], [0.28, 2.61, 50.41], [1.72, 4.09, 49.67], [1.72, 4.09, 47.68], [4.61, 4.1, 47.47], [1.72, 4.1, 44.92], [4.61, 4.09, 44.72], [4.61, 4.1, 42.72], [0.27, 5.57, 41.97], [0.27, 2.62, 41.97], [1.72, 4.09, 41.22], [1.72, 4.09, 39.22], [4.61, 4.1, 39.02], [1.72, 4.1, 36.47], [4.61, 4.09, 36.26], [4.61, 4.09, 34.25], [0.28, 5.57, 33.55], [0.28, 2.62, 33.54], [1.72, 4.11, 32.76], [1.68, 4.11, 30.78], [4.66, 4.18, 30.19]], "largest_force_eV_per_A": 0.05}, "notes_on_the_results": {"warnings": ["In r²SCAN's narrower gaps the two crystals' bands overlap, so charge that passes between them may make the offsets too small.", "The comparison with measurements had no search of the whole zone, and took every spin–orbit shift from r²SCAN, so it doesn't test how the edges of PdSe₂ are found here."]}, "run_times": ["structure search with the learned potential PET-MAD and D3 (84 atoms): 156 s on 16 vCPUs (AMD EPYC).", "r²SCAN+rVV10 potentials and edges of a bulk crystal in our DFT code, 2 runs (8 to 12 atoms): 4 to 7 s each on 16 vCPUs (AMD EPYC).", "HSE06 band edges of a bulk crystal in our DFT code, 2 runs (8 to 12 atoms): 19 to 23 s each on 16 vCPUs (AMD EPYC).", "r²SCAN+rVV10 relaxation of a slab in our DFT code, 3 runs (36 to 84 atoms): 80 to 557 s each on 16 vCPUs (Intel Xeon).", "r²SCAN+rVV10 single point of a slab in our DFT code, 3 runs (36 to 84 atoms): 23 to 177 s each on 16 vCPUs (Intel Xeon).", "HSE06 band edges of PdSe₂, at listed points and over the zone, in our DFT code (12 atoms): 21 s on 16 vCPUs (AMD EPYC).", "HSE06 band edges of PdSe₂ over the zone, without and with spin–orbit coupling, each started from r²SCAN, in our DFT code (12 atoms): 339 s on 16 vCPUs (Intel Xeon).", "HSE06 band edges of BaZrN₂, at listed points and over the zone, in our DFT code (8 atoms): 10 s on 16 vCPUs (AMD EPYC)."]}